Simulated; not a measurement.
{"reaction": "TiHCpCl2 + AlH3 → TiH2CpCl + AlH2Cl", "what": "Exchange of ligands in the gas: Cl on Ti changes places with H on the Al of AlH3.", "abbreviations": {"Cp": "cyclopentadienyl, C5H5"}, "about": "One reaction of two uncharged molecules in the gas. The first is a precursor for atomic layer or chemical vapour deposition, a fragment of one or the product of its earlier exchanges, and the other a co-reactant, etchant, by-product or radical that it may meet. Such reactions run where doses overlap, and are only analogues of those on a surface. The reaction was listed by rule, so the same pair may react faster in another way, and its molecules may never have been made. Each is taken as a monomer, though some, such as BH3 and many of Al's, dimerise. Formulas show which atoms are joined, and no multiple bonds.", "method": {"program": "PySCF 2.15.1, in Gaussian basis sets with density fitting. Elements beyond Kr have scalar-relativistic core potentials, and lighter ones no relativity.", "search": "The learned potential OrbMol-v2 searched each molecule's shapes, conformers and spins. It sought the path from random guesses with the bonds half made, and by drawing the free molecules together, and followed each saddle down on both sides. Isomers of one complex are taken to interconvert freely.", "structures": "The lowest few forms of each molecule and the lowest path's saddles were relaxed in ωB97X-D3(BJ), in def2-TZVP with def2-SVP on C and H. So were that path's intermediates, and the reactants' complex and the deepest one where the potential binds them by over 34 kJ/mol, in one whole spin. That functional also gave the harmonic vibrations (by finite differences), the dipoles, the Mayer bond orders and the Hirshfeld charges, whose free atoms are spherical, spin-restricted Hartree–Fock ones.", "energies": "Single points on those structures in def2-TZVPD, with no counterpoise correction. ωB97M-V is the main method, and each molecule has the spin that is lowest in it. Open shells are unrestricted, and so is a singlet saddle, pair's complex or molecule with a partly filled d shell, where ωB97X-D3(BJ) finds that lower. Those states were tested for stability only in that functional, from which the others start. The d⁰ molecules of Cr, Ru and Os were tested too, unless a doubt says otherwise, but are taken as open shells only where all four functionals prefer that by 8 kJ/mol or more, since exact exchange favours it. Other singlet molecules are restricted and untested. r²SCAN has no exact exchange, and usually puts barriers too low. Spin–orbit coupling is left out, but for the levels of free O, OH and halogen atoms, which are from separate first-order PBE0 runs in our DFT code.", "CCSD(T)": "On restricted Hartree–Fock orbitals with a frozen core, in def2-TZVPP, plus MP2's change on going to def2-QZVPP. It isn't extrapolated to a complete basis. Transition metals' outer s and p shells, and the d shells of Ga to Br and In to I, are correlated in these valence bases with no counterpoise correction, which overbinds their saddles and complexes (by up to 26 kJ/mol, or 39%, in a few tests in MP2).", "thermal_terms": "Ideal gases at 1 bar, of rigid rotors with unscaled harmonic vibrations, each in one conformer. The entropy of modes under about 100 cm⁻¹ is damped by Grimme's formula. All the methods share these terms.", "rates": "Transition-state theory from the free reactants over each saddle, with Eckart's tunnelling. That is in series with their meeting, as hard spheres 5 Å across, and with the products' parting, by detailed balance with such a meeting (or for a single product, with its falling apart at kT/h). They're forward rates, in the limit of high pressure, with any complex in a steady state. An error of 10 kJ/mol changes one eightfold at 300 °C. The shared entropies' error can be tenfold too, and isn't in the spread."}, "known_errors": ["Against measurements on small molecules, ωB97M-V missed three of our five marks. Its reaction enthalpies are off by 7 kJ/mol on average (8%) in 27 cases with no transition metal, which passed, and by 20 (24%) in 14 with one, which missed. Its 16 rates of abstraction are off threefold on average, which passed. Its 12 other rates are off twentyfold, and their changes between like cases by 106%, which missed. The worst are its only two of transition metals: Ti(NMe2)4 with NH3 is ten million times too slow, for no known reason, and Fe(CO)4 with H2, which changes spin, 20,000 times too fast. Its 20 activation energies are off by 7 kJ/mol (42%), which missed. In that order CCSD(T), which lacks that Ti case, is off by 6%, 16%, elevenfold, eightfold and 21%. Four more cases have no calculated rate. Nearly all the rates are of silanes and germanes, and none is of Mo, W, Ru, Rh or Ir, nor of an exchange between centres, a silylation, an addition to an oxo or a transfer of O.", "In 47 random cases with a rate, most of them small, a separate search from other random starts gave one over ten times higher in 1 (2%), by 300,000 times, and over ten times lower in 2.", "DFT refines only the potential's lowest saddle for a stage, unless that fails. "], "molecules": {"TiHCpCl2": {"spin": "singlet", "reacting_bonds": ["Ti–Cl 2.21 Å, order 1.11"], "dipole_D": 4.17, "symmetry_number": 1}, "AlH3": {"spin": "singlet", "reacting_bonds": ["Al–H 1.59 Å, order 0.95"], "charges_e": ["Al +0.49"], "dipole_D": 0.0, "symmetry_number": 6}, "TiH2CpCl": {"spin": "singlet", "reacting_bonds": ["Ti–H 1.68 Å, order 0.94"], "dipole_D": 3.48, "symmetry_number": 1}, "AlH2Cl": {"spin": "singlet", "reacting_bonds": ["Al–Cl 2.10 Å, order 1.18"], "charges_e": ["Al +0.52"], "dipole_D": 1.3, "symmetry_number": 2}}, "reaction_enthalpy_at_298_K_kJ_mol": {"ωB97M-V": 22.9, "PW6B95-D3(BJ)": 31.0, "PBE0-D3(BJ)": 31.6, "r²SCAN-D4": 35.0, "CCSD(T)": 32.9, "range": "12.1 kJ/mol, 39% of their mean size", "signs": "agree"}, "of_which_zero_point_kJ_mol": 0.1, "reaction_entropy_at_298_K_J_mol_K": 20.6, "ωB97M-V_reaction_free_energy_at_1_bar_kJ_mol": {"100 °C": 15.1, "200 °C": 12.9, "300 °C": 10.6, "400 °C": 8.3}, "paths": [{"whole_spin": "singlet", "tries": 80, "path": "The lowest found. A lower one may exist.", "stages": [{"no_barrier": "On the potential the free reactants can fall together into the products' complex with no barrier. ωB97X-D3(BJ) single points at 19 places on that approach, from +2 to -152 kJ/mol over those molecules in their lowest spins, show none over 4 kJ/mol, though one between two of them wouldn't show, and that functional and basis tend to bind more than ωB97M-V does."}], "lowest_complexes_found": [{"what": "the products' complex", "enthalpy_over_the_free_reactants_at_298_K_kJ_mol": {"ωB97M-V": -138.7, "PW6B95-D3(BJ)": -146.1, "PBE0-D3(BJ)": -150.2, "r²SCAN-D4": -144.4, "range": "11.5 kJ/mol, 8% of their mean size", "signs": "agree"}, "entropy_at_298_K_J_mol_K": -156.2, "parting": ["Ti–Cl 4.11 Å, order 0.00", "Al–H 1.72 Å, order 0.48"], "forming": ["Ti–H 1.81 Å, order 0.45", "Al–Cl 2.12 Å, order 1.10"], "other_bonds_between_the_two": ["Ti–Al 2.69 Å, order 0.44", "Ti–H 1.84 Å, order 0.43"], "charge_on_the_first_reactants_atoms_e": -0.06}, {"what": "the reactants' complex", "enthalpy_over_the_free_reactants_at_298_K_kJ_mol": {"ωB97M-V": -100.9, "PW6B95-D3(BJ)": -120.3, "PBE0-D3(BJ)": -122.0, "r²SCAN-D4": -123.5, "range": "22.6 kJ/mol, 19% of their mean size", "signs": "agree"}, "entropy_at_298_K_J_mol_K": -162.3, "parting": ["Ti–Cl 2.24 Å, order 1.15", "Al–H 1.69 Å, order 0.48"], "forming": ["Ti–H 1.82 Å, order 0.46", "Al–Cl 4.06 Å, order 0.00"], "other_bonds_between_the_two": ["Ti–Al 2.75 Å, order 0.46", "H–Al 1.69 Å, order 0.48"], "charge_on_the_first_reactants_atoms_e": 0.03}]}], "rates": {"no_saddle": "The methods enter only by the reaction's free energy, so their agreement says nothing of the rate's error.", "°C": [100, 200, 300, 400], "log10_rate_constant_cm3_per_molecule_and_s": {"ωB97M-V": [-11.6, -10.9, -10.4, -10.1], "PW6B95-D3(BJ)": [-12.7, -11.8, -11.1, -10.6], "PBE0-D3(BJ)": [-12.8, -11.8, -11.2, -10.7], "r²SCAN-D4": [-13.3, -12.2, -11.5, -10.9], "CCSD(T)": [-13.0, -12.0, -11.3, -10.8], "range": [1.7, 1.3, 1.1, 0.8]}, "ωB97M-V_log10_chance_per_collision": [-2.2, -1.6, -1.1, -0.8], "ωB97M-V_limited_at_300_°C_by": "the products' parting, so this is only a ceiling, and the need to line up can make the real rate far lower"}, "doubts": ["Some of these results are doubtful; see the notes after them."], "notes_on_the_results": {"doubts": ["At 100 °C and 1 bar a complex's free energy in ωB97M-V is 80 kJ/mol under both the free reactants' and the products'. So once collisions have cooled it the pair can be held there, and the products may come far more slowly than this rate, which counts only free reactants."]}, "run_times": ["search over shapes, conformers and spins, with the learned potential OrbMol-v2, 4 runs (4 to 14 atoms): 13 to 65 s each on 4 vCPUs (AMD EPYC, Intel Xeon).", "ωB97X-D3(BJ) relaxations and vibrations, and single points in four functionals, in PySCF, 2 runs (14 atoms): 655 to 995 s each on 8 vCPUs (AMD EPYC).", "ωB97X-D3(BJ) relaxations and vibrations, and single points in four functionals, in PySCF, 2 runs (4 atoms): 15 to 25 s each on 4 vCPUs (AMD EPYC).", "search for a reaction's path, with the learned potential OrbMol-v2 (18 atoms): 551 s on 16 vCPUs (AMD EPYC).", "ωB97X-D3(BJ) single points along a path, in PySCF (18 atoms): 556 s on 8 vCPUs (AMD EPYC).", "ωB97X-D3(BJ) relaxation of a complex, its vibrations, and single points in four functionals, in PySCF, 2 runs (18 atoms): 1,829 to 1,859 s each on 8 vCPUs (AMD EPYC).", "CCSD(T) in a triple-zeta basis, and MP2 in that and a quadruple-zeta one, in PySCF, 2 runs (14 atoms): 2,395 to 2,953 s each on 16 vCPUs (AMD EPYC, Intel Xeon).", "CCSD(T) in a triple-zeta basis, and MP2 in that and a quadruple-zeta one, in PySCF, 2 runs (4 atoms): 7 to 17 s each on 4 vCPUs (AMD EPYC)."]}